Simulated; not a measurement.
{"series": "Core-level shifts of the host's atoms around an interstitial guest next to As on a site of B in zinc-blende BAs", "what_changes": "the guest and the charge, and with them at times the shape or the kind of site", "about": "These values are gathered from the members' own records, and the series may have further members that aren't given here. A pair of members is compared in the methods that have both. The methods disagree on it if two put it in opposite orders, each by more than any stated margin, and it's otherwise too close to tell if one is within that margin. Signs are counted likewise. A percentage is null where the mean size is within the margin. Agreement between methods doesn't show that they're right.", "quantities": [{"quantity": "the As 3d shift of any As that is bonded to H, or else of the defect's own As, or else of the one whose bonds it changes most, or if our count of bonds finds none, of the one within 5.5 Å that has the largest initial-state shift, against its own site in the perfect crystal (or, if it's on none, the mean of the sites), in eV", "methods_and_checks": ["Each is a ΔSCF shift in VASP, with a whole core hole, on r²SCAN's structure in a cell of 216 sites, and is positive for a higher binding energy. A small v is a vacancy. This method missed its lab check: r²SCAN's shifts of hosts' atoms were a mean 56% off those measured for the same bonds at surfaces, at interfaces and in films, mostly too large at charged defects and too small at neutral ones, and its shifts of guests were 89% off. That of Si–H in silicon had the wrong sign, and no metal's line was checked. This PAW file for As freezes the shallow 3d shell that holds the hole, which can put its shifts off, above all beside O or F. With one k-point, atoms that should be alike beside a deep defect in silicon can differ in their places and shifts, and the most shifted of them is the one given. This host has shown the same error."], "members": [{"member": "As_B–H_i(+1)", "note": "The As is bonded to the defect's own As, and has 1 H at 1.53 Å, 3 B at 2.05 Å and 1 As at 2.57 Å.", "r²SCAN": 0.21, "HSE06": 0.21, "PBEsol": 0.18}, {"member": "As_B–H_i(-1)", "note": "The As is part of the defect itself, on no site of As's own or sharing one, and has 1 H at 1.58 Å and 4 As at 2.39 to 2.59 Å. With the hole the far atoms feel only part of the charge that they do of a hole in the perfect crystal (75% in PBEsol). So some charge may have fallen towards that hole, or another final state may lie close by, and this shift is less sure.", "r²SCAN": -1.1, "HSE06": -1.14, "PBEsol": -1.06}], "agreement": {"margin": 0.1, "all methods": {"on_each_member's_sign": {"agree": 2, "disagree": 0}, "on_each_pair's_order": {"agree": 1, "disagree": 0}}, "HSE06 against r²SCAN": {"on_each_member's_sign": {"agree": 2, "disagree": 0}, "on_each_pair's_order": {"agree": 1, "disagree": 0}, "mean_difference": -0.02, "mean_absolute_difference_as_percent_of_the_mean_size": 3.1, "mean_absolute_difference_in_changes_between_members_as_percent_of_their_mean_size": 3.1}, "PBEsol against r²SCAN": {"on_each_member's_sign": {"agree": 2, "disagree": 0}, "on_each_pair's_order": {"agree": 1, "disagree": 0}, "mean_difference": 0.005, "mean_absolute_difference_as_percent_of_the_mean_size": 5.3, "mean_absolute_difference_in_changes_between_members_as_percent_of_their_mean_size": 5.3}}}, {"quantity": "the B 1s shift of the defect's own B, or else of the one whose bonds it changes most, or if our count of bonds finds none, of the one within 5.5 Å that has the largest initial-state shift, against its own site in the perfect crystal (or, if it's on none, the mean of the sites), in eV", "methods_and_checks": ["Each is a ΔSCF shift in VASP, with a whole core hole, on r²SCAN's structure in a cell of 216 sites, and is positive for a higher binding energy. A small v is a vacancy. This method missed its lab check: r²SCAN's shifts of hosts' atoms were a mean 56% off those measured for the same bonds at surfaces, at interfaces and in films, mostly too large at charged defects and too small at neutral ones, and its shifts of guests were 89% off. That of Si–H in silicon had the wrong sign, and no metal's line was checked. In our test on one pair of gas molecules, the frozen core of this PAW file for B made the B 1s shift 7% larger than all-electron ΔSCF's in PySCF. With one k-point, atoms that should be alike beside a deep defect in silicon can differ in their places and shifts, and the most shifted of them is the one given. This host has shown the same error."], "members": [{"member": "As_B–H_i(+1)", "note": "The B is on or near a site of its own, 3.4 Å from the nearest part of the defect, and has 4 As at 2.06 to 2.08 Å. It was chosen for its initial-state shift.", "r²SCAN": 0.48, "HSE06": 0.49, "PBEsol": 0.46}, {"member": "As_B–H_i(-1)", "note": "The B is on or near a site of its own, 5.4 Å from the nearest part of the defect, and has 4 As at 2.05 to 2.07 Å. It was chosen for its initial-state shift.", "r²SCAN": -0.4, "HSE06": -0.4, "PBEsol": -0.39}], "agreement": {"margin": 0.1, "all methods": {"on_each_member's_sign": {"agree": 2, "disagree": 0}, "on_each_pair's_order": {"agree": 1, "disagree": 0}}, "HSE06 against r²SCAN": {"on_each_member's_sign": {"agree": 2, "disagree": 0}, "on_each_pair's_order": {"agree": 1, "disagree": 0}, "mean_difference": 0.005, "mean_absolute_difference_as_percent_of_the_mean_size": 1.1, "mean_absolute_difference_in_changes_between_members_as_percent_of_their_mean_size": 1.1}, "PBEsol against r²SCAN": {"on_each_member's_sign": {"agree": 2, "disagree": 0}, "on_each_pair's_order": {"agree": 1, "disagree": 0}, "mean_difference": -0.005, "mean_absolute_difference_as_percent_of_the_mean_size": 3.4, "mean_absolute_difference_in_changes_between_members_as_percent_of_their_mean_size": 3.4}}}]}